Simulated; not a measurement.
{"formula": "Ba2PtF6", "space_group": "Cmce", "property": "elastic stiffness", "method": {"name": "r²SCAN, from the stresses under strains of about 1% with the atoms relaxed, at 0 K", "program": "dft", "known_error": "In our tests of r²SCAN on semiconductors and insulators without moments, the bulk modulus was typically 6% from the measured one (167 crystals), and the shear modulus 4%, mostly too high (57)."}, "notes": ["The constants are the independent ones, in Voigt's notation, with x along a and y in the plane of a and b.", "The first three moduli are a polycrystal's, as Hill's means of Reuss's and Voigt's bounds, and they give the sound speeds and the Debye temperature. The hydrostatic bulk modulus is a single crystal's, in the limit of zero pressure. The minimum conductivity is Cahill's estimate of what vibrations alone would carry in the same solid fully disordered, at high temperature, and isn't the crystal's.", "An elastically stable crystal can still have unstable vibrations.", "The values leave out spin–orbit coupling.", "The remaining notes are on the crystal's structure and ground state.", "In our tests on compounds of Rh, Ir, Pd, Pt or Au with oxygen or a halogen, the gap in r²SCAN was typically 30 to 50% narrower than HSE06's, which may itself be too wide.", "With spin–orbit coupling a gap in r²SCAN is usually too narrow, so it needn't be nearer the real one than the gap without."], "values": {"bulk_modulus_GPa": 60.6, "shear_modulus_GPa": 12.2, "young_modulus_GPa": 34.4, "poisson_ratio": 0.41, "elastically_stable": true, "elastic_constants_GPa": {"C11": 88.7, "C12": 49.6, "C13": 49.4, "C22": 73.5, "C23": 56.3, "C33": 73.7, "C44": 24.4, "C55": 8.2, "C66": 8.2}, "density_g_per_cm3": 5.85, "hydrostatic_bulk_modulus_GPa": 60.6, "bulk_modulus_bounds_GPa": [60.6, 60.7], "shear_modulus_bounds_GPa": [10.9, 13.5], "universal_anisotropy_index": 1.2, "bulk_over_shear_modulus": 4.96, "young_moduli_along_x_y_z_GPa": [51.0, 28.0, 28.2], "linear_compressibilities_along_x_y_z_per_TPa": [4.67, 5.93, 5.91], "longitudinal_sound_speed_km_per_s": 3.63, "transverse_sound_speed_km_per_s": 1.45, "mean_sound_speed_km_per_s": 1.64, "debye_temperature_K": 185, "minimum_lattice_thermal_conductivity_W_per_m_K": 0.52}, "structure": {"cell": {"a": 16.943, "b": 6.256, "c": 6.25}, "sites": [["Ba", "8d", 0.3393, 0, 0], ["Pt", "4a", 0, 0, 0], ["F", "8e", 0.25, 0.2428, 0.25], ["F", "16g", 0.0852, 0.1538, 0.8458]], "relaxed_in": "r²SCAN", "starting_structure": "a guess, made by putting other elements into another crystal's structure, and relaxing or resizing it with learned potentials"}, "ground_state": {"method": "r²SCAN", "program": "dft", "energy_above_hull_meV_per_atom": 72, "magnetic_order": "none"}, "run_times": {"this_property": ["r²SCAN relaxation in a fixed cell for the elastic constants, 7 runs (18 atoms, 75 k-points): from 9 s (5 steps) to 28 s (4 steps) on 16 vCPUs, summing to 1.8 min."]}}